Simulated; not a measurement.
{"series": "Single impacts of Ar at 25 eV on bare Si(100), with buckled dimers (p(2×2)), aimed at point 2 of an evenly scattered sequence", "what_changes": "the angle from the normal", "about": "These values are gathered from the members' own records, and the series may have further members that aren't given here. A pair of members is compared in the methods that have both. The methods disagree on it if two put it in opposite orders, each by more than any stated margin, and it's otherwise too close to tell if one is within that margin. Signs are counted likewise. A percentage is null where the mean size is within the margin. Agreement between methods doesn't show that they're right.", "quantities": [{"quantity": "the share of its energy that the projectile takes away, in %", "methods_and_checks": ["Each value is from one trajectory of a neutral atom into a slab at rest, by Born–Oppenheimer dynamics in VASP in the functional that is named. It hasn't been checked against measurements. The periodic cells are small, which can change what leaves and the damage. Such cells were tested against much larger ones with Ar, on a learned potential. Where either cell lost an atom off its top, both lost as many in about 70%. The counts of broken bonds differed by 28% of their mean. Bonds are judged by distance."], "members": [{"member": "0°", "note": "In r²SCAN: The Ar is reflected, and keeps 1.30 eV (5.2% of its energy). Nothing else leaves within 414 fs. Once relaxed, atoms of the slab that have moved by over 1 Å: 3 Si (the deepest began 2.7 Å beneath the host's top), of which 1 took a like atom's place. The furthest move is 4.66 Å. Bonds between its remaining atoms that are broken: 8 Si–Si. New ones: 8 Si–Si (2.27 to 2.43 Å).", "r²SCAN": 5.2}, {"member": "75°", "note": "In r²SCAN: The Ar is reflected, and keeps 19.92 eV (79.7% of its energy). Nothing else leaves within 218 fs. Once relaxed, the slab's remaining atoms are within 1 Å of their places, and no bond between them is broken or new.", "r²SCAN": 79.7}]}, {"quantity": "the projectile's greatest depth beneath the host's highest atom, in Å", "methods_and_checks": ["Each value is from one trajectory of a neutral atom into a slab at rest, by Born–Oppenheimer dynamics in VASP in the functional that is named. It hasn't been checked against measurements."], "members": [{"member": "0°", "r²SCAN": 1.31}, {"member": "75°", "r²SCAN": -1.54}]}, {"quantity": "the greatest kinetic energy of any of the slab's atoms, in eV", "methods_and_checks": ["Each value is from one trajectory of a neutral atom into a slab at rest, by Born–Oppenheimer dynamics in VASP in the functional that is named. It hasn't been checked against measurements."], "members": [{"member": "0°", "r²SCAN": 8.99}, {"member": "75°", "r²SCAN": 2.56}]}, {"quantity": "the potential energy at the step with the greatest force on the projectile, in eV", "methods_and_checks": ["Single points in VASP on structures from one r²SCAN trajectory for each member, counted from the slab at rest and the projectile far away. All the methods share those structures, and what an impact leaves is partly chance, so their agreement doesn't make a jump between members a trend. No such energy has been checked against a measurement."], "members": [{"member": "0°", "r²SCAN": 10.47, "r²SCAN+rVV10": 10.31, "PBEsol": 9.69, "RPBE": 10.91}, {"member": "75°", "r²SCAN": 4.55, "r²SCAN+rVV10": 4.4, "PBEsol": 3.98, "RPBE": 4.91}], "agreement": {"margin": 0.2, "all methods": {"on_each_member's_sign": {"agree": 2, "disagree": 0}, "on_each_pair's_order": {"agree": 1, "disagree": 0}}, "r²SCAN+rVV10 against r²SCAN": {"on_each_member's_sign": {"agree": 2, "disagree": 0}, "on_each_pair's_order": {"agree": 1, "disagree": 0}, "mean_difference": -0.155, "mean_absolute_difference_as_percent_of_the_mean_size": 2.1, "mean_absolute_difference_in_changes_between_members_as_percent_of_their_mean_size": 0.2}, "PBEsol against r²SCAN": {"on_each_member's_sign": {"agree": 2, "disagree": 0}, "on_each_pair's_order": {"agree": 1, "disagree": 0}, "mean_difference": -0.675, "mean_absolute_difference_as_percent_of_the_mean_size": 9.0, "mean_absolute_difference_in_changes_between_members_as_percent_of_their_mean_size": 3.5}, "RPBE against r²SCAN": {"on_each_member's_sign": {"agree": 2, "disagree": 0}, "on_each_pair's_order": {"agree": 1, "disagree": 0}, "mean_difference": 0.4, "mean_absolute_difference_as_percent_of_the_mean_size": 5.3, "mean_absolute_difference_in_changes_between_members_as_percent_of_their_mean_size": 1.4}}}, {"quantity": "the lasting energy of the relaxed slab and of all that left it, in eV", "methods_and_checks": ["Single points in VASP on structures from one r²SCAN trajectory for each member, counted from the slab at rest and the projectile far away. All the methods share those structures, and what an impact leaves is partly chance, so their agreement doesn't make a jump between members a trend. No such energy has been checked against a measurement. The periodic cells are small, which can change what leaves and the damage. Such cells were tested against much larger ones with Ar, on a learned potential. Where either cell lost an atom off its top, both lost as many in about 70%. The counts of broken bonds differed by 28% of their mean. Bonds are judged by distance."], "members": [{"member": "0°", "note": "One k-point couples the damage to its periodic images, so each method's value includes +0.49 eV, by which a shifted 2×2 mesh changes r²SCAN's on the same structures.", "r²SCAN": 1.83, "r²SCAN+rVV10": 1.78, "PBEsol": 1.52, "RPBE": 1.92}, {"member": "75°", "note": "One k-point couples the damage to its periodic images, so each method's value includes +0.25 eV, by which a shifted 2×2 mesh changes r²SCAN's on the same structures.", "r²SCAN": 0.26, "r²SCAN+rVV10": 0.24, "PBEsol": 0.11, "RPBE": 0.41}], "agreement": {"margin": 0.3, "all methods": {"on_each_member's_sign": {"agree": 1, "disagree": 0, "too_close_to_tell": 1}, "on_each_pair's_order": {"agree": 1, "disagree": 0}}, "r²SCAN+rVV10 against r²SCAN": {"on_each_member's_sign": {"agree": 1, "disagree": 0, "too_close_to_tell": 1}, "on_each_pair's_order": {"agree": 1, "disagree": 0}, "mean_difference": -0.035, "mean_absolute_difference_as_percent_of_the_mean_size": 3.3, "mean_absolute_difference_in_changes_between_members_as_percent_of_their_mean_size": 1.9}, "PBEsol against r²SCAN": {"on_each_member's_sign": {"agree": 1, "disagree": 0, "too_close_to_tell": 1}, "on_each_pair's_order": {"agree": 1, "disagree": 0}, "mean_difference": -0.23, "mean_absolute_difference_as_percent_of_the_mean_size": 22.0, "mean_absolute_difference_in_changes_between_members_as_percent_of_their_mean_size": 10.2}, "RPBE against r²SCAN": {"on_each_member's_sign": {"agree": 1, "disagree": 0, "too_close_to_tell": 1}, "on_each_pair's_order": {"agree": 1, "disagree": 0}, "mean_difference": 0.12, "mean_absolute_difference_as_percent_of_the_mean_size": 11.5, "mean_absolute_difference_in_changes_between_members_as_percent_of_their_mean_size": 3.8}}}]}